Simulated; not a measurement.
{"series": "Local modes of v_S–H_i in bulk 2H-WS₂, by charge", "what_changes": "the charge", "about": "These values are gathered from the members' own records, and the series may have further members that aren't given here. A pair of members is compared in the methods that have both. The methods disagree on it if two put it in opposite orders, each by more than any stated margin, and it's otherwise too close to tell if one is within that margin. Signs are counted likewise. A percentage is null where the mean size is within the margin. Agreement between methods doesn't show that they're right.", "quantities": [{"quantity": "the harmonic wavenumber of the highest local vibrational mode of the defect's light atoms and their neighbours, in cm⁻¹", "methods_and_checks": ["Plane-wave PAW DFT in VASP, by finite displacements, in cells of 64 to 224 sites. Each method relaxes the defect itself, on one fixed lattice. A mode counts as local only outside the host's phonon bands, so a defect with none may still vibrate faster than one whose mode lies in a gap between them. Another method's value is for the mode that is highest in r²SCAN, though it may not be that method's own highest. It's r²SCAN's value times their ratio, which may be from a smaller cell or fewer k-points. A small v is a vacancy. For modes of H, r²SCAN passed a check against 43 measured lines, mostly stretches, in Si, Ge, III–V and II–VI compounds and oxides. Taking the anharmonic fundamental where one is given, it was 3.3% off on average and 12% at worst, and its changes between defects in one host were 15% off, with the right sign in all 61 that were over 3%. Ten of those stretches have only a harmonic value, which was 5% too high on average. With the same anharmonic shifts, HSE06 was about 4% off (mostly too high), PBEsol 6% (mostly too low) and RPBE 3%."], "members": [{"member": "-1", "note": "In r²SCAN it lies 164% above the host's phonon bands. The light atom with the largest share is H (100%), which is nearest to W at 2.03 Å and W at 2.03 Å. Its spin is undecided.", "r²SCAN": 1188.0, "HSE06": 1198.0, "PBEsol": 1147.0, "RPBE": 1158.0}, {"member": "+1", "note": "In r²SCAN it lies 147% above the host's phonon bands. The light atom with the largest share is H (100%), which is nearest to W at 2.04 Å and W at 2.04 Å.", "r²SCAN": 1108.0, "HSE06": 1113.0, "PBEsol": 1070.0, "RPBE": 1084.0}], "agreement": {"margin": 10.0, "all methods": {"on_each_member's_sign": {"agree": 2, "disagree": 0}, "on_each_pair's_order": {"agree": 1, "disagree": 0}}, "HSE06 against r²SCAN": {"on_each_member's_sign": {"agree": 2, "disagree": 0}, "on_each_pair's_order": {"agree": 1, "disagree": 0}, "mean_difference": 7.5, "mean_absolute_difference_as_percent_of_the_mean_size": 0.7, "mean_absolute_difference_in_changes_between_members_as_percent_of_their_mean_size": 6.2}, "PBEsol against r²SCAN": {"on_each_member's_sign": {"agree": 2, "disagree": 0}, "on_each_pair's_order": {"agree": 1, "disagree": 0}, "mean_difference": -39.5, "mean_absolute_difference_as_percent_of_the_mean_size": 3.4, "mean_absolute_difference_in_changes_between_members_as_percent_of_their_mean_size": 3.8}, "RPBE against r²SCAN": {"on_each_member's_sign": {"agree": 2, "disagree": 0}, "on_each_pair's_order": {"agree": 1, "disagree": 0}, "mean_difference": -27.0, "mean_absolute_difference_as_percent_of_the_mean_size": 2.4, "mean_absolute_difference_in_changes_between_members_as_percent_of_their_mean_size": 7.5}}}]}